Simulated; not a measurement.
{"subject": "Diffusion of O along the coincidence interface of Rh(111) with Ta-terminated WC-type TaN(0001)", "series": ["Solutes and the host's own atoms diffusing along the coincidence interface of Rh(111) with Ta-terminated WC-type TaN(0001), in which the moving element changes", "Diffusion of O along interfaces of Rh (fcc), in which the liner or cap changes"], "method": "Plane-wave PAW r²SCAN, at a cutoff of 540 eV, with no spin–orbit coupling, zero-point energy, tunnelling or entropy. The periodic cell has 187 sites and one defect, 10.7 Å from its images. Its size is fixed, as are the atoms at its second interface, 13.3 Å away through the Rh and 10.9 Å on the other side. The perfect crystal's cell has 108 sites, and meshes that are about as dense. A learned potential proposed the defect's forms and the hops between them, some of several atoms at once, from 4.5 Å into the Rh, where heights are negative, to 1.0 Å beyond the interface. The guest wasn't tried on the sites of the TaN or inside that, where it may lie lower. An optimiser of ours then relaxed on r²SCAN's forces the forms that might be lowest, and the forms and saddles of the lowest routes, aiming at 0.03 eV/Å, on 4 k-points and with a Gaussian smearing of 0.25 eV. Those runs had no spin. For some lesser hop it found only a path that stays under the route's top, and no saddle. Hops in which atoms pass from site to site in a ring round the cell were left out. Each relaxed hop was traced from end to end, in steps that move no atom by more than about 1 Å, so a short one may have no points but its ends and its top. No frequencies were calculated. Each energy is a single point on 25 k-points, with a search for lower electronic states, extrapolated from a smearing of 0.15 eV. There the program solves a few k-points and interpolates to the rest, and the search's trials take a coarser mesh. The other methods are such single points on r²SCAN's deciding structures, on 25 k-points, scaled to their own volume of Rh: PBEsol (510 eV, lengths × 0.9943) and RPBE (510 eV, lengths × 1.0142). Lengths, charges and moments are r²SCAN's. A route is a chain of hops that carries O on without end, at least partly along the named direction, and its migration barrier is its highest point over that defect's lowest form. Each activation energy counts from the lowest state in its own cell, so where the interface binds the mover it can have a higher one than the crystal and still carry more. An activation energy adds the cost of forming that defect from the lowest state of O in the same cell, with the host's atoms taken from or given to the perfect crystal. O was made to travel only as an interstitial.", "known_errors": "In random cases without a gap, a second search, twice as hard and on another potential, changed the easiest direction's value by 0.03 eV on average (2% of the mean value), and by over 0.1 eV in 4 of 32, and the other direction's by 0.02 eV on average (1% of the mean value), and by over 0.1 eV in 3 of 32. In tests, mostly of metals' grain boundaries, a new search in a cell of about twice the area changed the easiest direction's value by 0.15 eV on average (8% of the mean value), and by over 0.1 eV in 7 of 12, and the other direction's by 0.13 eV on average (6% of the mean value), and by over 0.1 eV in 3 of 11. One ordered boundary or interface at 0 K isn't a real one, which is more disordered and has many routes.", "lab_check": "This sort missed its lab check, of activation energies along wires' interfaces. Differences between liners or caps were off by 0.39 eV, or 128% of their measured size. Real liners and caps are often amorphous, and ours are crystals.", "clean_interface": {"method": "r²SCAN", "surface_cells_of_wire_and_partner": [16, 13], "angle_between_their_shortest_lattice_vectors_deg": 13.9, "wire_strain_percent": 0, "partner_principal_strains_percent": [1.5, 1.5], "wire_thickness_A": 13.3, "partner_thickness_A": 10.9, "wire_atoms_in_a_full_layer": 16, "wire_atoms_added_at_the_interface": 0, "wires_outer_layers": [{"atoms": 16, "spacing_from_the_partners_first_layer_A": 2.23}], "pairs_across_the_interface": {"Rh-N": {"shortest_A": 3.6}, "Rh-Ta": {"shortest_A": 2.46, "within_3.74_A": {"pairs_per_nm2": 54.0, "mean_A": 2.97}}}, "work_of_separation_J_m2": 5.8, "work_of_parting_one_layer_within_the_wire_J_m2": 3.48, "found_by": "learned potentials' searches over translations and the number of the wire's atoms, with the lowest forms relaxed in r²SCAN. The orientation and termination were chosen, and the interface was kept sharp."}, "in_the_perfect_crystal": [{"defect": "O on a site", "searched": {"PET-MAD": {"starts": 5, "forms": 1}, "r²SCAN": {"forms": 1}}, "forms": [{"form": "A", "O": {"neighbours_A": {"Rh": [1.97, 1.97, 1.97]}, "next_atom_beyond_those_A": 2.9, "Voronoi_volume_A3": 12.9, "from_the_nearest_Rh_site_A": 1.05, "Bader_charge_e": -0.8}, "over_the_lowest_form_eV": {"r²SCAN": 0.0}}], "lowest_form_over_the_lowest_state_of_O_here_eV": {"r²SCAN": 0.28, "PBEsol": 0.25, "RPBE": 0.17}}, {"defect": "O as an interstitial", "searched": {"PET-MAD": {"starts": 23, "forms": 2, "paths": 8}, "r²SCAN": {"forms": 2, "paths": 1}}, "forms": [{"form": "A", "O": {"neighbours_A": {"Rh": [1.91, 1.91, 1.91, 1.91]}, "next_atom_beyond_those_A": 3.17, "Voronoi_volume_A3": 10.2, "Bader_charge_e": -0.87}, "over_the_lowest_form_eV": {"r²SCAN": 0.0}}, {"form": "B", "O": {"neighbours_A": {"Rh": [2.05, 2.05, 2.05, 2.05, 2.05, 2.05]}, "next_atom_beyond_those_A": 3.33, "Voronoi_volume_A3": 8.6, "Bader_charge_e": -0.92}, "over_the_lowest_form_eV": {"r²SCAN": 0.99}}], "lowest_form_over_the_lowest_state_of_O_here_eV": {"r²SCAN": 0.0, "PBEsol": 0.0, "RPBE": 0.0}, "main_hops": [{"hop": 1, "between_forms": ["A", "B"], "atoms_that_move_A": [["O", 1.64]], "O_at_the_top": {"neighbours_A": {"Rh": [1.88, 1.88, 1.88]}, "next_atom_beyond_those_A": 2.52, "Voronoi_volume_A3": 9.6, "Bader_charge_e": -0.89}, "top_over_its_two_ends_eV": {"r²SCAN": [1.53, 0.53]}, "top_over_the_lowest_form_eV": {"r²SCAN": 1.53}}], "lowest_route_in_any_direction": {"hops_in_a_repeat": 2, "repeat_A": 2.69, "highest_hop": 1, "migration_barrier_eV": {"r²SCAN": 1.53, "PBEsol": 1.48, "RPBE": 1.33}}}], "at_the_interface": [{"defect": "O on a site", "searched": {"PET-MAD": {"starts": 28, "forms": 14}, "r²SCAN": {"forms": 3}}, "forms": [{"form": "A", "O": {"height_A": 0.51, "neighbours_A": {"Ta": [1.94, 1.95, 1.99]}, "next_atom_beyond_those_A": 2.71, "Voronoi_volume_A3": 13.6, "from_the_nearest_Rh_site_A": 1.64, "Bader_charge_e": -1.26}, "over_the_lowest_form_eV": {"r²SCAN": 0.0}}, {"form": "B", "O": {"height_A": 0.02, "neighbours_A": {"Ta": [2.02, 2.04, 2.05], "Rh": [2.19]}, "next_atom_beyond_those_A": 2.61, "Voronoi_volume_A3": 12.9, "from_the_nearest_Rh_site_A": 1.27, "Bader_charge_e": -1.2}, "over_the_lowest_form_eV": {"r²SCAN": 0.08}}], "lowest_form_over_the_lowest_state_of_O_here_eV": {"r²SCAN": 1.37, "PBEsol": 1.57, "RPBE": 1.26}}, {"defect": "O as an interstitial", "searched": {"PET-MAD": {"starts": 133, "forms": 45, "paths": 83}, "r²SCAN": {"forms": 10, "paths": 8, "further_tops_looked_at": 2}}, "forms": [{"form": "A", "O": {"height_A": 0.63, "neighbours_A": {"Ta": [1.99, 1.99, 1.99]}, "next_atom_beyond_those_A": 2.56, "Voronoi_volume_A3": 10.9, "Bader_charge_e": -1.24}, "over_the_lowest_form_eV": {"r²SCAN": 0.0}}, {"form": "B", "O": {"height_A": 0.65, "neighbours_A": {"Ta": [1.95, 1.99, 2.0], "Rh": [2.13]}, "next_atom_beyond_those_A": 2.6, "Voronoi_volume_A3": 10.5, "Bader_charge_e": -1.24}, "over_the_lowest_form_eV": {"r²SCAN": 0.45}}, {"form": "C", "O": {"height_A": 0.66, "neighbours_A": {"Ta": [1.97, 1.97, 1.99], "Rh": [2.2]}, "next_atom_beyond_those_A": 2.61, "Voronoi_volume_A3": 10.3, "Bader_charge_e": -1.23}, "over_the_lowest_form_eV": {"r²SCAN": 0.53}}, {"form": "D", "O": {"height_A": 0.71, "neighbours_A": {"Ta": [1.94, 1.96, 1.99], "Rh": [2.1]}, "next_atom_beyond_those_A": 2.55, "Voronoi_volume_A3": 9.9, "Bader_charge_e": -1.23}, "over_the_lowest_form_eV": {"r²SCAN": 1.07}}, {"form": "E", "O": {"height_A": 0.27, "neighbours_A": {"Rh": [1.94], "Ta": [1.95, 1.98, 2.01]}, "next_atom_beyond_those_A": 2.42, "Voronoi_volume_A3": 9.9, "Bader_charge_e": -1.21}, "over_the_lowest_form_eV": {"r²SCAN": 1.47}}, {"form": "F", "O": {"height_A": 0.28, "neighbours_A": {"Rh": [1.93], "Ta": [1.97, 1.98, 1.99]}, "next_atom_beyond_those_A": 2.42, "Voronoi_volume_A3": 9.8, "Bader_charge_e": -1.22}, "over_the_lowest_form_eV": {"r²SCAN": 1.56}}], "lowest_form_over_the_lowest_state_of_O_here_eV": {"r²SCAN": 0.0, "PBEsol": 0.0, "RPBE": 0.0}, "main_hops": [{"hop": 1, "between_forms": ["C", "F"], "atoms_that_move_A": [["O", 1.7]], "O_at_the_top": {"height_A": 0.44, "neighbours_A": {"Ta": [1.9, 1.93], "Rh": [1.95]}, "next_atom_beyond_those_A": 2.4, "Voronoi_volume_A3": 10.8, "Bader_charge_e": -1.21}, "top_over_its_two_ends_eV": {"r²SCAN": [1.7, 0.67]}, "top_over_the_lowest_form_eV": {"r²SCAN": 2.23}}, {"hop": 2, "between_forms": ["E", "D"], "atoms_that_move_A": [["O", 1.67]], "O_at_the_top": {"height_A": 0.47, "neighbours_A": {"Ta": [1.89, 1.91], "Rh": [1.95]}, "next_atom_beyond_those_A": 2.42, "Voronoi_volume_A3": 10.7, "Bader_charge_e": -1.21}, "top_over_its_two_ends_eV": {"r²SCAN": [0.85, 1.26]}, "top_over_the_lowest_form_eV": {"r²SCAN": 2.33}}, {"hop": 3, "between_forms": ["E", "B"], "atoms_that_move_A": [["O", 1.83]], "O_at_the_top": {"height_A": 0.41, "neighbours_A": {"Ta": [1.93, 1.94], "Rh": [2.06]}, "next_atom_beyond_those_A": 2.42, "Voronoi_volume_A3": 10.6, "Bader_charge_e": -1.21}, "top_over_its_two_ends_eV": {"r²SCAN": [0.95, 1.97]}, "top_over_the_lowest_form_eV": {"r²SCAN": 2.42}}, {"hop": 4, "between_forms": ["D", "F"], "atoms_that_move_A": [["O", 1.73]], "O_at_the_top": {"height_A": 0.42, "neighbours_A": {"Ta": [1.94, 1.95], "Rh": [2.07]}, "next_atom_beyond_those_A": 2.34, "Voronoi_volume_A3": 9.9, "Bader_charge_e": -1.21}, "top_over_its_two_ends_eV": {"r²SCAN": [1.43, 0.94]}, "top_over_the_lowest_form_eV": {"r²SCAN": 2.5}}], "lowest_route_along_[-101]": {"hops_in_a_repeat": 8, "repeat_A": {"[-101]": 5.37, "[1-21]": 9.31}, "highest_hop": 4, "migration_barrier_eV": {"r²SCAN": 2.5, "PBEsol": 2.32, "RPBE": 2.31}}, "lowest_route_along_[1-21]": {"hops_in_a_repeat": 8, "repeat_A": {"[-101]": 5.37, "[1-21]": 9.31}, "highest_hop": 4, "migration_barrier_eV": {"r²SCAN": 2.5, "PBEsol": 2.32, "RPBE": 2.31}}}], "result": {"in the perfect crystal": {"carried_in_r²SCAN_by": "O as an interstitial", "activation_energy_eV": {"r²SCAN": 1.53, "PBEsol": 1.48, "RPBE": 1.33}}, "along [-101]": {"carried_in_r²SCAN_by": "O as an interstitial", "activation_energy_eV": {"r²SCAN": 2.5, "PBEsol": 2.32, "RPBE": 2.31}}, "along [1-21]": {"carried_in_r²SCAN_by": "O as an interstitial", "activation_energy_eV": {"r²SCAN": 2.5, "PBEsol": 2.32, "RPBE": 2.31}}, "segregation_energy_eV_negative_if_bound": {"r²SCAN": -3.69, "PBEsol": -3.65, "RPBE": -3.55}, "easiest_top_over_the_lowest_state_in_the_perfect_crystal_eV": {"r²SCAN": -1.19, "PBEsol": -1.33, "RPBE": -1.24}, "easiest_direction_less_the_perfect_crystal_eV": {"r²SCAN": 0.97, "PBEsol": 0.83, "RPBE": 0.98}, "agreement": "The methods agree on the sign. In r²SCAN, PBEsol and RPBE the activation energy is higher along the interface. They span 0.15 eV, or 15% of the largest.", "with_the_segregation_energy_counted": {"about": "That difference plus the segregation energy is the change in the activation energy of the flux of O, while it's dilute and in equilibrium with the perfect crystal. A strongly bound one soon fills its sites, and then gains less.", "easiest_direction_less_the_perfect_crystal_eV": {"r²SCAN": -2.72, "PBEsol": -2.81, "RPBE": -2.57}, "agreement": "The methods agree on the sign. In r²SCAN, PBEsol and RPBE that flux has a lower activation energy along the interface. They span 0.24 eV, or 9% of the largest."}, "log10_rates": {"about": "The common logarithm of (kT/h) exp(−E/kT), per second, with that activation energy as E. The prefactor is assumed, and entropies and correlation are left out, so it may be off by a few powers of ten.", "at_100_C": {"easiest direction": {"r²SCAN": -20.9, "PBEsol": -18.4, "RPBE": -18.3, "spread": 2.6}, "perfect crystal": {"r²SCAN": -7.8, "PBEsol": -7.1, "RPBE": -5.1, "spread": 2.7}}, "at_400_C": {"easiest direction": {"r²SCAN": -5.6, "PBEsol": -4.2, "RPBE": -4.1, "spread": 1.5}, "perfect crystal": {"r²SCAN": 1.7, "PBEsol": 2.1, "RPBE": 3.2, "spread": 1.5}}}}, "structures": {"of": "O as an interstitial, at the interface, relaxed in r²SCAN", "cell_A": [[10.7495, 0.0, 0.0], [-5.3747, 9.3093, 0.0], [-5.3747, 3.1031, 24.1894]], "interface_at_z_A": 12.09, "symbols": "Rh Rh Rh Rh Rh Rh Rh Rh Rh Rh Rh Rh Rh Rh Rh Rh N N N N N N N N N N N N N Ta Ta Ta Ta Ta Ta Ta Ta Ta Ta Ta Ta Ta Rh Rh Rh Rh Rh Rh Rh Rh Rh Rh Rh Rh Rh Rh Rh Rh Rh Rh Rh Rh Rh Rh Rh Rh Rh Rh Rh Rh Rh Rh Rh Rh Rh Rh Rh Rh Rh Rh Rh Rh Rh Rh Rh Rh Rh Rh Rh Rh Rh Rh Rh Rh Rh Rh Rh Rh Rh Rh Rh Rh Rh Rh Rh Rh Rh Rh Rh Rh Rh Rh Rh Rh Rh Rh Rh Rh Rh Rh Rh Rh Ta Ta Ta Ta Ta Ta Ta Ta Ta Ta Ta Ta Ta N N N N N N N N N N N N N Ta Ta Ta Ta Ta Ta Ta Ta Ta Ta Ta Ta Ta N N N N N N N N N N N N N Ta Ta Ta Ta Ta Ta Ta Ta Ta Ta Ta Ta Ta O", "lowest_form_A": [[0.38, 0.38, 0.05], [-6.38, 5.85, 24.04], [-7.96, 8.1, 24.03], [-3.88, 7.31, 0.05], [3.0, 0.16, 0.05], [-3.61, 5.72, 24.09], [-5.05, 8.05, 24.04], [-6.5, 10.25, 24.09], [0.36, 3.27, 24.04], [-1.03, 5.54, 24.03], [-2.44, 8.08, 24.04], [-3.77, 10.33, 24.04], [3.1, 3.51, 24.03], [1.62, 5.72, 23.97], [0.14, 8.04, 24.04], [-1.14, 10.49, 24.09], [-4.19, 4.28, 20.4], [-6.25, 6.43, 20.37], [3.67, 3.55, 20.37], [2.47, 8.57, 20.37], [1.62, 5.72, 20.35], [0.8, 2.88, 20.37], [0.4, 10.71, 20.4], [-0.43, 7.85, 20.37], [-1.28, 5.03, 20.37], [-7.46, 11.48, 20.4], [-2.5, 10.01, 20.39], [-3.35, 7.15, 20.39], [-5.4, 9.31, 20.39], [-2.53, 3.9, 21.87], [-4.65, 5.93, 21.86], [5.28, 3.03, 21.87], [-6.62, 8.07, 21.86], [3.23, 5.2, 21.83], [-2.97, 11.68, 21.86], [-8.63, 10.22, 21.87], [1.27, 7.37, 21.83], [0.37, 4.59, 21.83], [-5.81, 11.04, 21.86], [-0.8, 9.49, 21.86], [-1.66, 6.72, 21.86], [-3.75, 8.82, 21.84], [-3.75, 8.82, 2.24], [0.29, 1.9, 2.17], [-1.1, 4.19, 2.13], [-2.46, 6.49, 2.17], [-1.02, 8.79, 2.17], [3.0, 1.8, 2.16], [1.64, 4.16, 2.11], [0.27, 6.48, 2.11], [1.66, 8.84, 2.13], [5.68, 1.82, 2.13], [4.31, 4.12, 2.13], [2.96, 6.51, 2.11], [4.33, 8.87, 2.16], [8.35, 1.88, 2.13], [6.96, 4.15, 2.13], [5.6, 6.47, 2.17], [-2.4, 8.04, 4.37], [1.63, 1.08, 4.37], [0.29, 3.42, 4.33], [-1.05, 5.73, 4.33], [0.3, 8.03, 4.33], [4.32, 1.05, 4.34], [2.96, 3.4, 4.33], [1.62, 5.72, 4.3], [2.97, 8.03, 4.33], [7.01, 1.06, 4.31], [5.64, 3.38, 4.31], [4.28, 5.71, 4.33], [-5.11, 8.04, 4.37], [-1.06, 1.08, 4.34], [-2.4, 3.41, 4.31], [-3.77, 5.72, 4.34], [-1.04, 7.28, 6.54], [-2.41, 9.61, 6.53], [1.61, 2.63, 6.54], [0.29, 4.95, 6.54], [1.62, 7.26, 6.54], [0.28, 9.6, 6.49], [4.29, 2.63, 6.49], [2.96, 4.95, 6.55], [4.3, 7.25, 6.54], [2.97, 9.57, 6.49], [7.0, 2.62, 6.46], [5.65, 4.94, 6.49], [-3.74, 7.27, 6.53], [-5.1, 9.59, 6.53], [-1.06, 2.62, 6.49], [-2.38, 4.96, 6.49], [0.27, 6.49, 8.76], [-1.09, 8.86, 8.73], [2.93, 1.86, 8.72], [1.62, 4.16, 8.76], [2.97, 6.5, 8.76], [1.58, 8.8, 8.68], [5.62, 1.87, 8.61], [4.31, 4.21, 8.68], [-5.05, 6.5, 8.73], [4.31, 8.79, 8.72], [8.34, 1.79, 8.61], [-3.71, 4.19, 8.61], [-2.38, 6.51, 8.72], [-3.75, 8.82, 8.71], [0.26, 1.8, 8.73], [-1.03, 4.14, 8.68], [1.62, 5.72, 11.12], [0.17, 8.02, 11.04], [-1.08, 10.5, 10.97], [3.07, 3.52, 11.07], [4.34, 5.83, 11.04], [2.8, 8.08, 11.07], [1.55, 10.35, 10.71], [5.67, 3.47, 10.71], [-3.63, 5.67, 10.97], [-5.07, 8.03, 11.0], [-6.54, 10.3, 10.97], [-2.35, 3.34, 10.71], [-1.01, 5.56, 11.07], [-2.41, 8.08, 10.99], [-3.78, 10.35, 11.0], [0.35, 3.31, 11.04], [-2.4, 4.01, 13.17], [-4.62, 5.94, 13.22], [5.12, 3.08, 13.17], [-6.57, 8.04, 13.22], [3.22, 5.22, 13.26], [2.36, 2.35, 13.22], [2.16, 10.06, 13.17], [1.26, 7.35, 13.26], [0.39, 4.58, 13.26], [-0.44, 1.71, 13.23], [-0.82, 9.51, 13.23], [-1.66, 6.77, 13.22], [-3.75, 8.82, 13.21], [-4.18, 4.33, 14.68], [4.5, 6.42, 14.72], [3.66, 3.56, 14.71], [2.47, 8.56, 14.71], [1.62, 5.72, 14.74], [0.8, 2.87, 14.72], [0.35, 10.69, 14.68], [-0.43, 7.86, 14.72], [-1.26, 5.04, 14.71], [-2.05, 2.13, 14.68], [-2.52, 10.01, 14.68], [-3.34, 7.16, 14.68], [-5.4, 9.3, 14.68], [-2.52, 3.81, 16.08], [-4.58, 5.96, 16.1], [5.35, 3.09, 16.08], [-6.64, 8.1, 16.1], [3.28, 5.24, 16.12], [2.45, 2.37, 16.1], [2.04, 10.26, 16.08], [1.22, 7.39, 16.12], [0.38, 4.53, 16.12], [-5.82, 10.97, 16.1], [-0.85, 9.54, 16.1], [-1.68, 6.68, 16.1], [-3.75, 8.82, 16.1], [-4.17, 4.28, 17.53], [-6.23, 6.43, 17.54], [3.7, 3.56, 17.54], [2.46, 8.59, 17.54], [1.62, 5.72, 17.54], [0.8, 2.85, 17.54], [0.39, 10.73, 17.53], [-0.44, 7.87, 17.54], [-1.28, 5.0, 17.54], [-7.48, 11.45, 17.53], [-2.51, 10.01, 17.54], [-3.34, 7.15, 17.54], [-5.4, 9.3, 17.54], [-2.52, 3.81, 18.97], [-4.59, 5.95, 18.98], [5.34, 3.08, 18.97], [-6.64, 8.11, 18.97], [3.28, 5.24, 18.97], [-2.92, 11.68, 18.97], [-8.7, 10.26, 18.97], [1.22, 7.39, 18.97], [0.38, 4.53, 18.97], [-5.82, 10.98, 18.98], [-0.85, 9.53, 18.98], [-1.69, 6.67, 18.97], [-3.75, 8.82, 18.98], [1.62, 11.92, 12.73]], "top_of_the_easiest_route_A": [[0.38, 0.38, 0.05], [-6.38, 5.85, 24.04], [-7.96, 8.1, 24.03], [-3.88, 7.31, 0.05], [3.0, 0.16, 0.05], [-3.61, 5.72, 24.09], [-5.05, 8.05, 24.04], [-6.5, 10.25, 24.09], [0.36, 3.27, 24.04], [-1.03, 5.54, 24.03], [-2.44, 8.08, 24.04], [-3.77, 10.33, 24.04], [3.1, 3.51, 24.03], [1.62, 5.72, 23.97], [0.14, 8.04, 24.04], [-1.14, 10.49, 24.09], [-4.19, 4.28, 20.4], [-6.25, 6.43, 20.37], [3.67, 3.55, 20.37], [2.47, 8.57, 20.37], [1.62, 5.72, 20.35], [0.8, 2.88, 20.37], [0.4, 10.71, 20.4], [-0.43, 7.85, 20.37], [-1.28, 5.03, 20.37], [-7.46, 11.48, 20.4], [-2.5, 10.01, 20.39], [-3.35, 7.15, 20.39], [-5.4, 9.31, 20.39], [-2.53, 3.9, 21.87], [-4.65, 5.93, 21.86], [5.28, 3.03, 21.87], [-6.62, 8.07, 21.86], [3.23, 5.2, 21.83], [-2.97, 11.68, 21.86], [-8.63, 10.22, 21.87], [1.27, 7.37, 21.83], [0.37, 4.59, 21.83], [-5.81, 11.04, 21.86], [-0.8, 9.49, 21.86], [-1.66, 6.72, 21.86], [-3.75, 8.82, 21.84], [-3.76, 8.84, 2.24], [0.27, 1.92, 2.17], [-1.12, 4.21, 2.12], [-2.48, 6.51, 2.16], [-1.03, 8.81, 2.17], [2.99, 1.82, 2.17], [1.62, 4.18, 2.12], [0.26, 6.5, 2.12], [1.65, 8.86, 2.13], [5.67, 1.84, 2.13], [4.29, 4.14, 2.13], [2.95, 6.53, 2.12], [4.32, 8.9, 2.16], [8.33, 1.9, 2.13], [6.95, 4.17, 2.12], [5.58, 6.5, 2.16], [-2.42, 8.07, 4.36], [1.6, 1.1, 4.36], [0.26, 3.45, 4.32], [-1.08, 5.76, 4.32], [0.28, 8.06, 4.33], [4.3, 1.08, 4.34], [2.94, 3.42, 4.33], [1.6, 5.75, 4.32], [2.95, 8.07, 4.33], [6.99, 1.09, 4.32], [5.62, 3.42, 4.32], [4.27, 5.74, 4.32], [-5.13, 8.07, 4.36], [-1.08, 1.11, 4.34], [-2.44, 3.44, 4.31], [-3.8, 5.75, 4.32], [-1.07, 7.32, 6.52], [-2.44, 9.65, 6.52], [1.58, 2.67, 6.51], [0.25, 5.0, 6.52], [1.6, 7.31, 6.55], [0.25, 9.65, 6.51], [4.27, 2.68, 6.5], [2.93, 5.0, 6.53], [4.28, 7.3, 6.53], [2.93, 9.62, 6.51], [6.96, 2.66, 6.48], [5.62, 4.99, 6.5], [-3.78, 7.31, 6.52], [-5.14, 9.63, 6.52], [-1.11, 2.66, 6.49], [-2.43, 5.0, 6.48], [0.24, 6.55, 8.74], [-1.12, 8.91, 8.71], [2.89, 1.9, 8.69], [1.6, 4.23, 8.69], [2.94, 6.57, 8.76], [1.54, 8.88, 8.73], [5.57, 1.94, 8.67], [4.27, 4.26, 8.7], [-5.09, 6.55, 8.73], [4.27, 8.85, 8.72], [8.28, 1.84, 8.66], [-3.75, 4.24, 8.64], [-2.41, 6.57, 8.68], [-3.79, 8.87, 8.68], [0.21, 1.85, 8.68], [-1.09, 4.19, 8.67], [1.6, 5.82, 11.08], [0.15, 8.09, 11.01], [-1.17, 10.56, 10.96], [3.05, 3.6, 10.93], [4.3, 5.94, 11.07], [2.77, 8.16, 11.06], [1.44, 10.47, 10.88], [5.67, 3.59, 10.83], [-3.67, 5.78, 10.94], [-5.09, 8.11, 10.98], [-6.59, 10.36, 11.03], [-2.44, 3.38, 10.78], [-1.07, 5.68, 10.99], [-2.43, 8.14, 10.99], [-3.84, 10.4, 10.94], [0.23, 3.44, 10.78], [-2.52, 3.87, 13.19], [-4.64, 5.9, 13.21], [5.38, 3.0, 13.2], [-6.58, 8.05, 13.21], [3.26, 5.19, 13.22], [2.67, 2.12, 13.23], [2.19, 10.21, 13.21], [1.29, 7.38, 13.24], [0.2, 4.73, 13.24], [-0.3, 1.77, 13.24], [-0.68, 9.46, 13.2], [-1.72, 6.78, 13.2], [-3.74, 8.8, 13.2], [-4.17, 4.26, 14.68], [4.5, 6.39, 14.69], [3.7, 3.51, 14.68], [2.5, 8.56, 14.7], [1.61, 5.7, 14.7], [0.78, 2.81, 14.83], [0.46, 10.68, 14.68], [-0.42, 7.85, 14.71], [-1.29, 5.03, 14.72], [-2.04, 2.14, 14.66], [-2.46, 9.97, 14.72], [-3.35, 7.14, 14.69], [-5.39, 9.3, 14.67], [-2.51, 3.8, 16.1], [-4.58, 5.94, 16.1], [5.36, 3.07, 16.09], [-6.63, 8.09, 16.1], [3.28, 5.21, 16.1], [2.46, 2.35, 16.11], [2.07, 10.24, 16.1], [1.23, 7.38, 16.11], [0.38, 4.51, 16.11], [-5.81, 10.96, 16.12], [-0.82, 9.51, 16.1], [-1.69, 6.67, 16.1], [-3.74, 8.8, 16.1], [-4.16, 4.27, 17.53], [-6.23, 6.42, 17.53], [3.7, 3.55, 17.53], [2.47, 8.58, 17.54], [1.63, 5.71, 17.53], [0.81, 2.84, 17.55], [0.4, 10.72, 17.54], [-0.43, 7.86, 17.54], [-1.28, 5.0, 17.54], [-7.46, 11.45, 17.54], [-2.5, 10.0, 17.54], [-3.34, 7.14, 17.54], [-5.39, 9.29, 17.54], [-2.52, 3.81, 18.98], [-4.58, 5.95, 18.97], [5.35, 3.08, 18.98], [-6.64, 8.1, 18.97], [3.28, 5.23, 18.96], [-2.92, 11.67, 18.98], [-8.7, 10.25, 18.98], [1.22, 7.38, 18.96], [0.38, 4.52, 18.97], [-5.81, 10.97, 18.98], [-0.84, 9.53, 18.98], [-1.69, 6.67, 18.97], [-3.75, 8.82, 18.98], [1.35, 3.34, 12.51]]}, "run_times": ["search for forms and paths on the learned potential PET-MAD, 14 runs (108 to 188 atoms): 2 to 917 s each on 8 vCPUs (AMD EPYC, Intel Xeon).", "search for forms and paths on the learned potential PET-MAD (188 atoms): 2,194 s on 16 vCPUs (Intel Xeon).", "r²SCAN relaxations of forms, paths and saddles in the DFT code, 23 runs (187 to 188 atoms): 458 to 7,168 s each on 16 vCPUs (AMD EPYC, Intel Xeon).", "r²SCAN single point, with a search for lower electronic states, in the DFT code, 12 runs (187 to 188 atoms): 105 to 118 s each on one H100.", "PBEsol stresses of the perfect crystal, for its lattice, in the DFT code (1 atoms): 6 s on 16 vCPUs (AMD EPYC).", "PBEsol single point, with a search for lower electronic states, in the DFT code, 4 runs (108 to 188 atoms): 22 to 58 s each on one H100.", "RPBE stresses of the perfect crystal, for its lattice, in the DFT code (1 atoms): 5 s on 16 vCPUs (AMD EPYC).", "RPBE single point, with a search for lower electronic states, in the DFT code, 4 runs (108 to 188 atoms): 24 to 71 s each on one H100.", "r²SCAN single point, with a search for lower electronic states, in the DFT code, 5 runs (108 to 187 atoms): 495 to 6,829 s each on 16 vCPUs (AMD EPYC, Intel Xeon, Intel Xeon 6975P-C).", "PBEsol single point, with a search for lower electronic states, in the DFT code, 4 runs (108 to 187 atoms): 155 to 4,535 s each on 16 vCPUs (AMD EPYC, Intel Xeon).", "RPBE single point, with a search for lower electronic states, in the DFT code, 4 runs (108 to 187 atoms): 250 to 1,802 s each on 16 vCPUs (AMD EPYC, AMD EPYC 9755, Intel Xeon, Intel Xeon 6975P-C).", "r²SCAN relaxations of forms, paths and saddles in the DFT code, 4 runs (108 to 109 atoms): 280 to 502 s each on 8 vCPUs (AMD EPYC, AMD EPYC 9755, Intel Xeon).", "r²SCAN single point, with a search for lower electronic states, in the DFT code (108 atoms): 37 s on one H200."]}